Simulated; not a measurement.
{"series": "Whole layers on Zr(0001)", "what_changes": "the metal", "about": "These values are gathered from the members' own records, and the series may have further members that aren't given here. A pair of members is compared in the methods that have both. The methods disagree on it if two put it in opposite orders, each by more than any stated margin, and it's otherwise too close to tell if one is within that margin. Signs are counted likewise. A percentage is null where the mean size is within the margin. Agreement between methods doesn't show that they're right.", "quantities": [{"quantity": "layer 1's energy per atom over the bulk metal, in eV", "methods_and_checks": ["Slab DFT in our DFT code, on pseudomorphic layers in the face's smallest cell, whose stacking r²SCAN+rVV10 chose and each method relaxed (VASP's values are single points). A negative first layer wets. This method missed our own mark against measurements. In r²SCAN+rVV10 the first layer's sign gave the observed growth in 29 of 35 pairs, and wrongly said 'wets' in 1 and 'does not wet' in 5, while guessing that metals alone are wetted gets 29. Most of the latter misses are cobalt's. Real growth needn't be in equilibrium, and no nitride or carbide was among those pairs. On twelve of their own faces, metals' layers, which should be zero, were within 0.04 eV of it (about 1% of their cohesive energies). The smallest cell can hold a layer that isn't stable. "], "members": [{"member": "Ag", "note": "Its own record lists doubts.", "r²SCAN+rVV10": -0.31, "PBEsol": -0.37, "rev-vdW-DF2": -0.42, "RPBE": -0.52}, {"member": "Al", "note": "Its own record lists doubts.", "r²SCAN+rVV10": -0.42, "PBEsol": -0.44, "rev-vdW-DF2": -0.48, "RPBE": -0.4}, {"member": "Au", "note": "Its own record lists doubts.", "r²SCAN+rVV10": -0.88, "PBEsol": -0.83, "rev-vdW-DF2": -0.92, "RPBE": -1.04}, {"member": "Ir", "note": "Its own record lists doubts.", "r²SCAN+rVV10": -0.18, "PBEsol": -0.1, "rev-vdW-DF2": -0.25, "RPBE": -0.39}, {"member": "Mg", "note": "Its own record lists doubts.", "r²SCAN+rVV10": -0.43, "PBEsol": -0.43, "rev-vdW-DF2": -0.43, "RPBE": -0.38}, {"member": "Nb", "note": "Its own record lists doubts.", "r²SCAN+rVV10": 0.89, "PBEsol": 0.81, "rev-vdW-DF2": 0.78, "RPBE": 0.77}, {"member": "Os", "note": "Its own record lists doubts.", "r²SCAN+rVV10": 0.95, "PBEsol": 0.95, "rev-vdW-DF2": 0.81, "RPBE": 0.69}, {"member": "Pb", "note": "Its own record lists doubts.", "r²SCAN+rVV10": -0.87, "PBEsol": -0.77, "rev-vdW-DF2": -0.71, "RPBE": -0.72}, {"member": "Pd", "note": "Its own record lists doubts.", "r²SCAN+rVV10": -0.97, "PBEsol": -0.97, "rev-vdW-DF2": -1.04, "RPBE": -1.16}, {"member": "Pt", "note": "Its own record lists doubts.", "r²SCAN+rVV10": -1.12, "PBEsol": -1.02, "rev-vdW-DF2": -1.14, "RPBE": -1.28}, {"member": "Re", "note": "Its own record lists doubts.", "r²SCAN+rVV10": 1.5, "PBEsol": 1.43, "rev-vdW-DF2": 1.32, "RPBE": 1.24}, {"member": "Rh", "note": "Its own record lists doubts.", "r²SCAN+rVV10": -0.68, "PBEsol": -0.58, "rev-vdW-DF2": -0.67, "RPBE": -0.84}, {"member": "Ta", "note": "Its own record lists doubts.", "r²SCAN+rVV10": 1.16, "PBEsol": 1.01, "rev-vdW-DF2": 0.96, "RPBE": 0.97}, {"member": "Ti", "note": "Its own record lists doubts.", "r²SCAN+rVV10": 0.26, "PBEsol": 0.32, "rev-vdW-DF2": 0.31, "RPBE": 0.24}, {"member": "W", "note": "Its own record lists doubts.", "r²SCAN+rVV10": 1.98, "PBEsol": 1.69, "rev-vdW-DF2": 1.62, "RPBE": 1.65}, {"member": "Zn", "note": "Its own record lists doubts.", "r²SCAN+rVV10": -0.19, "PBEsol": -0.21, "rev-vdW-DF2": -0.32, "RPBE": -0.35}], "agreement": {"margin": 0.04, "all methods": {"on_each_member's_sign": {"agree": 16, "disagree": 0}, "on_each_pair's_order": {"agree": 110, "disagree": 4, "too_close_to_tell": 6}}, "PBEsol against r²SCAN+rVV10": {"on_each_member's_sign": {"agree": 16, "disagree": 0}, "on_each_pair's_order": {"agree": 117, "disagree": 0, "too_close_to_tell": 3}, "mean_difference": -0.0125, "mean_absolute_difference_as_percent_of_the_mean_size": 9.2, "mean_absolute_difference_in_changes_between_members_as_percent_of_their_mean_size": 10.3}, "rev-vdW-DF2 against r²SCAN+rVV10": {"on_each_member's_sign": {"agree": 16, "disagree": 0}, "on_each_pair's_order": {"agree": 114, "disagree": 0, "too_close_to_tell": 6}, "mean_difference": -0.0794, "mean_absolute_difference_as_percent_of_the_mean_size": 13.4, "mean_absolute_difference_in_changes_between_members_as_percent_of_their_mean_size": 11.8}, "RPBE against r²SCAN+rVV10": {"on_each_member's_sign": {"agree": 16, "disagree": 0}, "on_each_pair's_order": {"agree": 110, "disagree": 4, "too_close_to_tell": 6}, "mean_difference": -0.138, "mean_absolute_difference_as_percent_of_the_mean_size": 20.7, "mean_absolute_difference_in_changes_between_members_as_percent_of_their_mean_size": 12.7}}}, {"quantity": "layer 2's energy per atom over the bulk metal, in eV", "methods_and_checks": ["Slab DFT in our DFT code, on pseudomorphic layers in the face's smallest cell, whose stacking r²SCAN+rVV10 chose and each method relaxed (VASP's values are single points). A negative first layer wets. This method missed our own mark against measurements. In r²SCAN+rVV10 the first layer's sign gave the observed growth in 29 of 35 pairs, and wrongly said 'wets' in 1 and 'does not wet' in 5, while guessing that metals alone are wetted gets 29. Most of the latter misses are cobalt's. Real growth needn't be in equilibrium, and no nitride or carbide was among those pairs. On twelve of their own faces, metals' layers, which should be zero, were within 0.04 eV of it (about 1% of their cohesive energies). The smallest cell can hold a layer that isn't stable. "], "members": [{"member": "Ag", "note": "Its own record lists doubts.", "r²SCAN+rVV10": 0.2, "PBEsol": 0.19, "rev-vdW-DF2": 0.14, "RPBE": 0.11}, {"member": "Al", "note": "Its own record lists doubts.", "r²SCAN+rVV10": 0.16, "PBEsol": 0.08, "rev-vdW-DF2": 0.04, "RPBE": 0.08}, {"member": "Au", "note": "Its own record lists doubts.", "r²SCAN+rVV10": 0.21, "PBEsol": 0.18, "rev-vdW-DF2": 0.14, "RPBE": 0.12}, {"member": "Ir", "note": "Its own record lists doubts.", "r²SCAN+rVV10": 1.94, "PBEsol": 1.84, "rev-vdW-DF2": 1.76, "RPBE": 1.79}, {"member": "Mg", "note": "Its own record lists doubts.", "r²SCAN+rVV10": -0.09, "PBEsol": -0.08, "rev-vdW-DF2": -0.09, "RPBE": -0.09}, {"member": "Nb", "note": "Its own record lists doubts.", "r²SCAN+rVV10": -0.08, "PBEsol": -0.06, "rev-vdW-DF2": -0.05, "RPBE": -0.07}, {"member": "Os", "note": "Its own record lists doubts.", "r²SCAN+rVV10": 1.99, "PBEsol": 1.91, "rev-vdW-DF2": 1.84, "RPBE": 1.94}, {"member": "Pb", "note": "Its own record lists doubts.", "r²SCAN+rVV10": 0.13, "PBEsol": 0.25, "rev-vdW-DF2": 0.27, "RPBE": 0.28}, {"member": "Pd", "note": "Its own record lists doubts.", "r²SCAN+rVV10": 0.72, "PBEsol": 0.73, "rev-vdW-DF2": 0.65, "RPBE": 0.59}, {"member": "Pt", "note": "Its own record lists doubts.", "r²SCAN+rVV10": 1.06, "PBEsol": 1.03, "rev-vdW-DF2": 0.96, "RPBE": 0.91}, {"member": "Re", "note": "Its own record lists doubts.", "r²SCAN+rVV10": 0.76, "PBEsol": 0.74, "rev-vdW-DF2": 0.72, "RPBE": 0.71}, {"member": "Rh", "note": "Its own record lists doubts.", "r²SCAN+rVV10": 1.45, "PBEsol": 1.51, "rev-vdW-DF2": 1.41, "RPBE": 1.34}, {"member": "Ta", "note": "Its own record lists doubts.", "r²SCAN+rVV10": 0.15, "PBEsol": 0.13, "rev-vdW-DF2": 0.13, "RPBE": 0.14}, {"member": "Ti", "note": "Its own record lists doubts.", "r²SCAN+rVV10": 0.16, "PBEsol": 0.12, "rev-vdW-DF2": 0.12, "RPBE": 0.13}, {"member": "W", "note": "Its own record lists doubts.", "r²SCAN+rVV10": 0.22, "PBEsol": 0.24, "rev-vdW-DF2": 0.22, "RPBE": 0.19}, {"member": "Zn", "note": "Its own record lists doubts.", "r²SCAN+rVV10": 0.07, "PBEsol": 0.04, "rev-vdW-DF2": 0.0, "RPBE": 0.0}], "agreement": {"margin": 0.04, "all methods": {"on_each_member's_sign": {"agree": 14, "disagree": 0, "too_close_to_tell": 2}, "on_each_pair's_order": {"agree": 99, "disagree": 3, "too_close_to_tell": 18}}, "PBEsol against r²SCAN+rVV10": {"on_each_member's_sign": {"agree": 15, "disagree": 0, "too_close_to_tell": 1}, "on_each_pair's_order": {"agree": 103, "disagree": 2, "too_close_to_tell": 15}, "mean_difference": -0.0125, "mean_absolute_difference_as_percent_of_the_mean_size": 7.2, "mean_absolute_difference_in_changes_between_members_as_percent_of_their_mean_size": 8.3}, "rev-vdW-DF2 against r²SCAN+rVV10": {"on_each_member's_sign": {"agree": 14, "disagree": 0, "too_close_to_tell": 2}, "on_each_pair's_order": {"agree": 100, "disagree": 3, "too_close_to_tell": 17}, "mean_difference": -0.0494, "mean_absolute_difference_as_percent_of_the_mean_size": 12.0, "mean_absolute_difference_in_changes_between_members_as_percent_of_their_mean_size": 11.3}, "RPBE against r²SCAN+rVV10": {"on_each_member's_sign": {"agree": 15, "disagree": 0, "too_close_to_tell": 1}, "on_each_pair's_order": {"agree": 100, "disagree": 3, "too_close_to_tell": 17}, "mean_difference": -0.055, "mean_absolute_difference_as_percent_of_the_mean_size": 12.8, "mean_absolute_difference_in_changes_between_members_as_percent_of_their_mean_size": 11.0}}}, {"quantity": "the first layer buried under the substrate's top one, over lying on it, in eV per atom", "methods_and_checks": ["Slab DFT in our DFT code, on pseudomorphic layers in the face's smallest cell, whose stacking r²SCAN+rVV10 chose and each method relaxed (VASP's values are single points). A negative first layer wets. This method missed our own mark against measurements. In r²SCAN+rVV10 the first layer's sign gave the observed growth in 29 of 35 pairs, and wrongly said 'wets' in 1 and 'does not wet' in 5, while guessing that metals alone are wetted gets 29. Most of the latter misses are cobalt's. Real growth needn't be in equilibrium, and no nitride or carbide was among those pairs. On twelve of their own faces, metals' layers, which should be zero, were within 0.04 eV of it (about 1% of their cohesive energies). The smallest cell can hold a layer that isn't stable. "], "members": [{"member": "Ag", "note": "Its own record lists doubts.", "r²SCAN+rVV10": 0.76, "PBEsol": 0.71, "rev-vdW-DF2": 0.74, "RPBE": 0.86}, {"member": "Al", "note": "Its own record lists doubts.", "r²SCAN+rVV10": 0.1, "PBEsol": 0.09, "rev-vdW-DF2": 0.12, "RPBE": 0.06}, {"member": "Au", "note": "Its own record lists doubts.", "r²SCAN+rVV10": 0.43, "PBEsol": 0.39, "rev-vdW-DF2": 0.43, "RPBE": 0.58}, {"member": "Ir", "note": "Its own record lists doubts.", "r²SCAN+rVV10": -0.64, "PBEsol": -0.55, "rev-vdW-DF2": -0.52, "RPBE": -0.43}, {"member": "Mg", "note": "Its own record lists doubts.", "r²SCAN+rVV10": 0.75, "PBEsol": 0.76, "rev-vdW-DF2": 0.77, "RPBE": 0.67}, {"member": "Nb", "note": "Its own record lists doubts.", "r²SCAN+rVV10": -0.51, "PBEsol": -0.48, "rev-vdW-DF2": -0.45, "RPBE": -0.42}, {"member": "Os", "note": "Its own record lists doubts.", "r²SCAN+rVV10": -0.79, "PBEsol": -0.7, "rev-vdW-DF2": -0.67, "RPBE": -0.58, "r²SCAN+rVV10 in VASP": -0.78}, {"member": "Pb", "note": "Its own record lists doubts.", "r²SCAN+rVV10": 0.6, "PBEsol": 0.69, "rev-vdW-DF2": 0.74, "RPBE": 0.77}, {"member": "Pd", "note": "Its own record lists doubts.", "r²SCAN+rVV10": 0.36, "PBEsol": 0.36, "rev-vdW-DF2": 0.39, "RPBE": 0.51}, {"member": "Pt", "note": "Its own record lists doubts.", "r²SCAN+rVV10": -0.07, "PBEsol": -0.01, "rev-vdW-DF2": 0.03, "RPBE": 0.14, "r²SCAN+rVV10 in VASP": -0.06}, {"member": "Re", "note": "Its own record lists doubts.", "r²SCAN+rVV10": -1.15, "PBEsol": -1.0, "rev-vdW-DF2": -0.95, "RPBE": -0.89}, {"member": "Rh", "note": "Its own record lists doubts.", "r²SCAN+rVV10": -0.24, "PBEsol": -0.23, "rev-vdW-DF2": -0.2, "RPBE": -0.08}, {"member": "Ta", "note": "Its own record lists doubts.", "r²SCAN+rVV10": -0.57, "PBEsol": -0.55, "rev-vdW-DF2": -0.51, "RPBE": -0.48}, {"member": "Ti", "note": "Its own record lists doubts.", "r²SCAN+rVV10": -0.07, "PBEsol": -0.19, "rev-vdW-DF2": -0.18, "RPBE": -0.12}, {"member": "W", "note": "Its own record lists doubts.", "r²SCAN+rVV10": -1.16, "PBEsol": -1.03, "rev-vdW-DF2": -0.98, "RPBE": -0.94}, {"member": "Zn", "note": "Its own record lists doubts.", "r²SCAN+rVV10": 0.19, "PBEsol": 0.27, "rev-vdW-DF2": 0.34, "RPBE": 0.36}], "agreement": {"margin": 0.04, "all methods": {"on_each_member's_sign": {"agree": 15, "disagree": 1}, "on_each_pair's_order": {"agree": 110, "disagree": 4, "too_close_to_tell": 6}}, "PBEsol against r²SCAN+rVV10": {"on_each_member's_sign": {"agree": 15, "disagree": 0, "too_close_to_tell": 1}, "on_each_pair's_order": {"agree": 113, "disagree": 0, "too_close_to_tell": 7}, "mean_difference": 0.0337, "mean_absolute_difference_as_percent_of_the_mean_size": 11.7, "mean_absolute_difference_in_changes_between_members_as_percent_of_their_mean_size": 11.0}, "rev-vdW-DF2 against r²SCAN+rVV10": {"on_each_member's_sign": {"agree": 15, "disagree": 0, "too_close_to_tell": 1}, "on_each_pair's_order": {"agree": 112, "disagree": 0, "too_close_to_tell": 8}, "mean_difference": 0.0694, "mean_absolute_difference_as_percent_of_the_mean_size": 16.3, "mean_absolute_difference_in_changes_between_members_as_percent_of_their_mean_size": 12.6}, "RPBE against r²SCAN+rVV10": {"on_each_member's_sign": {"agree": 15, "disagree": 1}, "on_each_pair's_order": {"agree": 112, "disagree": 3, "too_close_to_tell": 5}, "mean_difference": 0.126, "mean_absolute_difference_as_percent_of_the_mean_size": 28.1, "mean_absolute_difference_in_changes_between_members_as_percent_of_their_mean_size": 15.3}, "r²SCAN+rVV10 in VASP against r²SCAN+rVV10": {"on_each_member's_sign": {"agree": 2, "disagree": 0}, "on_each_pair's_order": {"agree": 1, "disagree": 0}, "mean_difference": 0.01, "mean_absolute_difference_as_percent_of_the_mean_size": 2.3, "mean_absolute_difference_in_changes_between_members_as_percent_of_their_mean_size": 0.0}}}]}